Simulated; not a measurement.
{"formula": "LaMn5P3", "space_group": "Cmcm", "property": "magnetic ground state among collinear orders", "method": {"name": "r²SCAN", "program": "dft", "known_error": "On metals of V to Ni other than oxides and halides in our tests, it told rightly whether a magnet has a net moment or is an antiferromagnet in 82 of 96, made strong magnets' net moments 14% too large on average, and gave moments to 13 of 22 that have no magnetic order. Its competing phases and elements may have used any of our builds. Put on one zero, their energies agreed within 0.13 meV per atom in nine of ten, but about one magnetic run in fifty ended in another state."}, "notes": ["The moments are spins alone, and a site's is that within a sphere whose radius is about 0.4 of its atom's shortest bond.", "A label such as Mn1 counts that element's sites, in the structure's order.", "Plain r²SCAN's moments in the antiferromagnetic metals that we tested were about right where the measured ones are large, but 1 to 2 μB too high where those are about 2 μB or less. Plain r²SCAN also gives moments, small or large, to many metals that have no magnetic order.", "r²SCAN's large moments on Mn made several metals' volumes over 5% too large in our tests."], "caution": "Some of these results are doubtful; see the notes after them.", "values": {"magnetic_order": "antiferromagnetic", "kind_of_order_is_decided_in_this_method": false, "net_moment_μB_per_formula_unit": 0.0, "site_moments_μB": {"Mn1": [3.22, -3.22], "Mn2": [3.12, -3.12, 2.99, -2.99], "Mn3": [3.13, -3.13, 3.04, -3.04]}, "list_of_orders": [{"order": "the ground state's order (spins opposed in all of the Mn3–Mn3 pairs at 2.51 Å, half of the Mn1–Mn2 pairs at 2.53 Å and half of the Mn1–Mn3 pairs at 2.63 Å)", "energy_meV_per_magnetic_atom": -155}, {"order": "spins opposed in none of the Mn3–Mn3 pairs at 2.51 Å, none of the Mn1–Mn2 pairs at 2.53 Å and all of the Mn1–Mn3 pairs at 2.63 Å", "energy_meV_per_magnetic_atom": -123}, {"order": "spins opposed in all of the Mn3–Mn3 pairs at 2.51 Å, all of the Mn1–Mn2 pairs at 2.53 Å and none of the Mn1–Mn3 pairs at 2.63 Å", "energy_meV_per_magnetic_atom": -114}, {"order": "parallel spins", "energy_meV_per_magnetic_atom": 0}]}, "structure": {"cell": {"a": 3.806, "b": 12.519, "c": 11.743}, "sites": [["La", "4c", 0, 0.167, 0.25], ["Mn", "4a", 0, 0, 0], ["Mn", "8f", 0, 0.1942, 0.5584], ["Mn", "8f", 0, 0.4445, 0.1431], ["P", "4c", 0, 0.8741, 0.25], ["P", "8f", 0, 0.3804, 0.5522]], "relaxed_in": "r²SCAN", "starting_structure": "a guess, made by putting other elements into another crystal's structure, and relaxing or resizing it with learned potentials"}, "ground_state": {"method": "r²SCAN", "program": "dft", "energy_above_hull_meV_per_atom": 41}, "notes_on_the_results": {"notes": ["By their coarse meshes of k-points, the list's energies can be several meV off.", "The magnetic order is undecided, since the lowest states are too close to rank with confidence. One of them has a net moment of 3.3 μB per formula unit, and the values are for another. Spins are opposed in all of the Mn3–Mn3 pairs at 2.51 Å and in half of the Mn1–Mn2 pairs at 2.53 Å.", "This is the lowest state found from 97 collinear starts. The list's distances and energies, per Mn, are from rougher runs with fewer k-points, on one structure close to the final one. With the two compared states relaxed and with the full k-points, this state lies 65 meV per Mn below parallel spins. The list leaves out further states, from −110 up.", "By our own fit to the orders' energies, the couplings compete. So a non-collinear order, which this search leaves out, may be lower.", "In its magnetic order, a distortion shifts atoms by up to 0.09 Å, which is averaged out in the structure that is given."]}}